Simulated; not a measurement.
{"series": "The 180° wall on (10-10), the zigzag inversion boundary IDB*, in AlN, on its own relaxed lattice, with a defect at (0.333, 0.667, 0) of the non-polar parent's cell, in a supercell of 216 sites", "what_changes": "the defect", "about": "These values are gathered from the members' own records, and the series may have further members that aren't given here. A pair of members is compared in the methods that have both. The methods disagree on it if two put it in opposite orders, each by more than any stated margin, and it's otherwise too close to tell if one is within that margin. Signs are counted likewise. A percentage is null where the mean size is within the margin. Agreement between methods doesn't show that they're right.", "quantities": [{"quantity": "the defect's binding energy to the wall, in eV", "methods_and_checks": ["Plane-wave PAW DFT at 0 K in the DFT code. The structures are r²SCAN+rVV10's, and the other methods are single points on those, scaled to their own lattices. No measured binding energy was found. In cells of 1.5 to 2.25 times the area, those of 54 cases in wurtzites changed on average by 7% of their mean size (one more took another form), three in PbTiO₃ by 27% and nine in HfO₂ by 23%."], "members": [{"member": "B in place of Al, neutral", "r²SCAN+rVV10": 0.158, "r²SCAN": 0.164, "PBEsol": 0.14, "LDA": 0.137, "HSE06": 0.161}, {"member": "Ba in place of Al, with a charge of −1", "note": "The lowest place is at an end of the range, so a deeper one may lie beyond it.", "r²SCAN+rVV10": 0.117, "r²SCAN": 0.118, "PBEsol": 0.094, "LDA": 0.097, "HSE06": 0.108}, {"member": "Be in place of Al, with a charge of −1", "r²SCAN+rVV10": 0.159, "r²SCAN": 0.16, "PBEsol": 0.143, "LDA": 0.147, "HSE06": 0.157}, {"member": "Ca in place of Al, with a charge of −1", "r²SCAN+rVV10": 0.136, "r²SCAN": 0.127, "PBEsol": 0.147, "LDA": 0.154, "HSE06": 0.138}, {"member": "Cd in place of Al, with a charge of −1", "r²SCAN+rVV10": 0.049, "r²SCAN": 0.05, "PBEsol": 0.038, "LDA": 0.038, "HSE06": 0.046}, {"member": "Ce in place of Al, with a charge of +1", "r²SCAN+rVV10": 0.068, "r²SCAN": 0.063, "PBEsol": 0.114, "LDA": 0.112, "HSE06": 0.06}, {"member": "Cr in place of Al, neutral", "note": "In LDA the filled and empty levels of one structure lie only 0.08 eV apart, so its charges may not be where they are named.", "r²SCAN+rVV10": 0.236, "r²SCAN": 0.233, "PBEsol": 0.242, "LDA": 0.253, "HSE06": 0.241}, {"member": "Er in place of Al, neutral", "r²SCAN+rVV10": 0.032, "r²SCAN": 0.03, "PBEsol": 0.049, "LDA": 0.05, "HSE06": 0.045}, {"member": "Fe in place of Al, neutral", "r²SCAN+rVV10": 0.021, "r²SCAN": 0.021, "PBEsol": 0.03, "LDA": 0.03, "HSE06": 0.02}, {"member": "Ga in place of Al, neutral", "r²SCAN+rVV10": 0.001, "r²SCAN": 0.001, "PBEsol": 0.001, "LDA": 0.001, "HSE06": 0.001}, {"member": "Gd in place of Al, neutral", "r²SCAN+rVV10": 0.036, "r²SCAN": 0.037, "PBEsol": 0.027, "LDA": 0.028, "HSE06": 0.032}, {"member": "Ge in place of Al, with a charge of +1", "r²SCAN+rVV10": 0.017, "r²SCAN": 0.017, "PBEsol": 0.015, "LDA": 0.015, "HSE06": 0.018}, {"member": "Hf in place of Al, with a charge of +1", "r²SCAN+rVV10": 0.022, "r²SCAN": 0.023, "PBEsol": 0.035, "LDA": 0.032, "HSE06": 0.03}, {"member": "In in place of Al, neutral", "r²SCAN+rVV10": 0.007, "r²SCAN": 0.008, "PBEsol": 0.002, "LDA": 0.002, "HSE06": 0.006}, {"member": "La in place of Al, neutral", "note": "The lowest place is at an end of the range, so a deeper one may lie beyond it.", "r²SCAN+rVV10": 0.054, "r²SCAN": 0.055, "PBEsol": 0.041, "LDA": 0.044, "HSE06": 0.048}, {"member": "Li in place of Al, with a charge of −2", "r²SCAN+rVV10": 0.256, "r²SCAN": 0.25, "PBEsol": 0.248, "LDA": 0.257, "HSE06": 0.256}, {"member": "Lu in place of Al, neutral", "r²SCAN+rVV10": 0.027, "r²SCAN": 0.025, "PBEsol": 0.039, "LDA": 0.041, "HSE06": 0.043}, {"member": "Mg in place of Al, with a charge of −1", "r²SCAN+rVV10": 0.083, "r²SCAN": 0.078, "PBEsol": 0.085, "LDA": 0.09, "HSE06": 0.083}, {"member": "Mn in place of Al, with a charge of −1", "r²SCAN+rVV10": 0.04, "r²SCAN": 0.041, "PBEsol": 0.04, "LDA": 0.041, "HSE06": 0.046}, {"member": "Nd in place of Al, neutral", "r²SCAN+rVV10": 0.045, "r²SCAN": 0.046, "PBEsol": 0.034, "LDA": 0.036, "HSE06": 0.041}, {"member": "Sc in place of Al, neutral", "r²SCAN+rVV10": 0.077, "r²SCAN": 0.071, "PBEsol": 0.086, "LDA": 0.092, "HSE06": 0.08}, {"member": "Si in place of Al, with a charge of +1", "r²SCAN+rVV10": 0.094, "r²SCAN": 0.094, "PBEsol": 0.091, "LDA": 0.092, "HSE06": 0.094}, {"member": "Sn in place of Al, with a charge of +1", "r²SCAN+rVV10": 0.015, "r²SCAN": 0.015, "PBEsol": 0.014, "LDA": 0.014, "HSE06": 0.014}, {"member": "Sr in place of Al, with a charge of −1", "note": "The lowest place is at an end of the range, so a deeper one may lie beyond it.", "r²SCAN+rVV10": 0.095, "r²SCAN": 0.096, "PBEsol": 0.082, "LDA": 0.082, "HSE06": 0.087}, {"member": "Ta in place of Al, with a charge of +2", "r²SCAN+rVV10": 0.106, "r²SCAN": 0.106, "PBEsol": 0.114, "LDA": 0.112, "HSE06": 0.114}, {"member": "Ti in place of Al, with a charge of +1", "r²SCAN+rVV10": 0.061, "r²SCAN": 0.061, "PBEsol": 0.071, "LDA": 0.07, "HSE06": 0.07}, {"member": "Y in place of Al, neutral", "r²SCAN+rVV10": 0.06, "r²SCAN": 0.052, "PBEsol": 0.077, "LDA": 0.081, "HSE06": 0.073}, {"member": "Yb in place of Al, neutral", "r²SCAN+rVV10": 0.038, "r²SCAN": 0.031, "PBEsol": 0.05, "LDA": 0.053, "HSE06": 0.05}, {"member": "Zn in place of Al, with a charge of −1", "r²SCAN+rVV10": 0.049, "r²SCAN": 0.047, "PBEsol": 0.052, "LDA": 0.05, "HSE06": 0.053}, {"member": "Zr in place of Al, with a charge of +1", "r²SCAN+rVV10": 0.016, "r²SCAN": 0.017, "PBEsol": 0.032, "LDA": 0.036, "HSE06": 0.028}, {"member": "a vacancy of Al, with a charge of −3", "r²SCAN+rVV10": 0.644, "r²SCAN": 0.624, "PBEsol": 0.63, "LDA": 0.653, "HSE06": 0.637}], "agreement": {"margin": 0.02, "all methods": {"on_each_member's_sign": {"agree": 25, "disagree": 0, "too_close_to_tell": 6}, "on_each_pair's_order": {"agree": 312, "disagree": 3, "too_close_to_tell": 150}}, "r²SCAN against r²SCAN+rVV10": {"on_each_member's_sign": {"agree": 26, "disagree": 0, "too_close_to_tell": 5}, "on_each_pair's_order": {"agree": 355, "disagree": 0, "too_close_to_tell": 110}, "mean_difference": -0.00187, "mean_absolute_difference_as_percent_of_the_mean_size": 3.3, "mean_absolute_difference_in_changes_between_members_as_percent_of_their_mean_size": 4.6}, "PBEsol against r²SCAN+rVV10": {"on_each_member's_sign": {"agree": 26, "disagree": 0, "too_close_to_tell": 5}, "on_each_pair's_order": {"agree": 326, "disagree": 2, "too_close_to_tell": 137}, "mean_difference": 0.00142, "mean_absolute_difference_as_percent_of_the_mean_size": 12.0, "mean_absolute_difference_in_changes_between_members_as_percent_of_their_mean_size": 15.6}, "LDA against r²SCAN+rVV10": {"on_each_member's_sign": {"agree": 26, "disagree": 0, "too_close_to_tell": 5}, "on_each_pair's_order": {"agree": 325, "disagree": 1, "too_close_to_tell": 139}, "mean_difference": 0.0039, "mean_absolute_difference_as_percent_of_the_mean_size": 12.4, "mean_absolute_difference_in_changes_between_members_as_percent_of_their_mean_size": 15.8}, "HSE06 against r²SCAN+rVV10": {"on_each_member's_sign": {"agree": 25, "disagree": 0, "too_close_to_tell": 6}, "on_each_pair's_order": {"agree": 339, "disagree": 0, "too_close_to_tell": 126}, "mean_difference": 0.00197, "mean_absolute_difference_as_percent_of_the_mean_size": 6.0, "mean_absolute_difference_in_changes_between_members_as_percent_of_their_mean_size": 7.9}}}, {"quantity": "the barrier of the step through the defect, as the mean of its two directions, less the clean wall's, in eV", "methods_and_checks": ["Plane-wave PAW DFT at 0 K in the DFT code. The structures are r²SCAN+rVV10's, and the other methods are single points on those, scaled to their own lattices. These barriers are for a periodic cell, and none has been checked against a measurement. In AlN eight defects' effects on one changed by 100% of their mean size, on average, in a cell of twice the area. The wall was held flat, so that all the rows of atoms in one plane reverse together. A wall that moves row by row meets lower barriers."], "members": [{"member": "B in place of Al, neutral", "r²SCAN+rVV10": -0.222, "r²SCAN": -0.231, "PBEsol": -0.191, "LDA": -0.192, "HSE06": -0.216}, {"member": "Ba in place of Al, with a charge of −1", "note": "The lowest place is at an end of the range, so a deeper one may lie beyond it.", "r²SCAN+rVV10": 0.861, "r²SCAN": 0.876, "PBEsol": 0.738, "LDA": 0.751, "HSE06": 0.848}, {"member": "Be in place of Al, with a charge of −1", "r²SCAN+rVV10": -0.241, "r²SCAN": -0.246, "PBEsol": -0.207, "LDA": -0.228, "HSE06": -0.239}, {"member": "Ca in place of Al, with a charge of −1", "r²SCAN+rVV10": 0.246, "r²SCAN": 0.264, "PBEsol": 0.209, "LDA": 0.182, "HSE06": 0.267}, {"member": "Cd in place of Al, with a charge of −1", "r²SCAN+rVV10": 0.322, "r²SCAN": 0.338, "PBEsol": 0.286, "LDA": 0.279, "HSE06": 0.343}, {"member": "Ce in place of Al, with a charge of +1", "r²SCAN+rVV10": -0.181, "r²SCAN": -0.186, "PBEsol": -0.187, "LDA": -0.186, "HSE06": -0.232}, {"member": "Cr in place of Al, neutral", "note": "In LDA the filled and empty levels of one structure lie only 0.08 eV apart, so its charges may not be where they are named.", "r²SCAN+rVV10": -0.161, "r²SCAN": -0.151, "PBEsol": -0.163, "LDA": -0.179, "HSE06": -0.14}, {"member": "Er in place of Al, neutral", "r²SCAN+rVV10": 0.2, "r²SCAN": 0.208, "PBEsol": 0.161, "LDA": 0.158, "HSE06": 0.209}, {"member": "Fe in place of Al, neutral", "r²SCAN+rVV10": -0.043, "r²SCAN": -0.04, "PBEsol": -0.085, "LDA": -0.095, "HSE06": -0.03}, {"member": "Ga in place of Al, neutral", "r²SCAN+rVV10": 0.073, "r²SCAN": 0.075, "PBEsol": 0.064, "LDA": 0.066, "HSE06": 0.076}, {"member": "Gd in place of Al, neutral", "r²SCAN+rVV10": 0.257, "r²SCAN": 0.264, "PBEsol": 0.21, "LDA": 0.21, "HSE06": 0.26}, {"member": "Ge in place of Al, with a charge of +1", "r²SCAN+rVV10": 0.287, "r²SCAN": 0.291, "PBEsol": 0.264, "LDA": 0.269, "HSE06": 0.311}, {"member": "Hf in place of Al, with a charge of +1", "r²SCAN+rVV10": -0.238, "r²SCAN": -0.241, "PBEsol": -0.239, "LDA": -0.247, "HSE06": -0.249}, {"member": "In in place of Al, neutral", "r²SCAN+rVV10": 0.271, "r²SCAN": 0.277, "PBEsol": 0.242, "LDA": 0.247, "HSE06": 0.27}, {"member": "La in place of Al, neutral", "note": "The lowest place is at an end of the range, so a deeper one may lie beyond it.", "r²SCAN+rVV10": 0.389, "r²SCAN": 0.394, "PBEsol": 0.324, "LDA": 0.333, "HSE06": 0.378}, {"member": "Li in place of Al, with a charge of −2", "note": "Band 1 didn't fully converge, and the largest force at its top is 0.02 eV/Å.", "r²SCAN+rVV10": -0.53, "r²SCAN": -0.524, "PBEsol": -0.478, "LDA": -0.535, "HSE06": -0.52}, {"member": "Lu in place of Al, neutral", "r²SCAN+rVV10": 0.153, "r²SCAN": 0.161, "PBEsol": 0.118, "LDA": 0.114, "HSE06": 0.169}, {"member": "Mg in place of Al, with a charge of −1", "r²SCAN+rVV10": 0.002, "r²SCAN": 0.01, "PBEsol": 0.012, "LDA": -0.011, "HSE06": 0.013}, {"member": "Mn in place of Al, with a charge of −1", "r²SCAN+rVV10": 0.053, "r²SCAN": 0.063, "PBEsol": 0.019, "LDA": -0.004, "HSE06": 0.082}, {"member": "Nd in place of Al, neutral", "r²SCAN+rVV10": 0.329, "r²SCAN": 0.334, "PBEsol": 0.276, "LDA": 0.282, "HSE06": 0.329}, {"member": "Sc in place of Al, neutral", "r²SCAN+rVV10": 0.029, "r²SCAN": 0.037, "PBEsol": 0.003, "LDA": -0.005, "HSE06": 0.032}, {"member": "Si in place of Al, with a charge of +1", "r²SCAN+rVV10": 0.554, "r²SCAN": 0.557, "PBEsol": 0.511, "LDA": 0.517, "HSE06": 0.573}, {"member": "Sn in place of Al, with a charge of +1", "r²SCAN+rVV10": -0.062, "r²SCAN": -0.065, "PBEsol": -0.059, "LDA": -0.065, "HSE06": -0.073}, {"member": "Sr in place of Al, with a charge of −1", "note": "The lowest place is at an end of the range, so a deeper one may lie beyond it.", "r²SCAN+rVV10": 0.547, "r²SCAN": 0.568, "PBEsol": 0.476, "LDA": 0.465, "HSE06": 0.557}, {"member": "Ta in place of Al, with a charge of +2", "r²SCAN+rVV10": -0.402, "r²SCAN": -0.396, "PBEsol": -0.386, "LDA": -0.418, "HSE06": -0.414}, {"member": "Ti in place of Al, with a charge of +1", "r²SCAN+rVV10": -0.272, "r²SCAN": -0.267, "PBEsol": -0.245, "LDA": -0.271, "HSE06": -0.255}, {"member": "Y in place of Al, neutral", "r²SCAN+rVV10": 0.216, "r²SCAN": 0.224, "PBEsol": 0.17, "LDA": 0.173, "HSE06": 0.213}, {"member": "Yb in place of Al, neutral", "r²SCAN+rVV10": 0.176, "r²SCAN": 0.184, "PBEsol": 0.143, "LDA": 0.138, "HSE06": 0.188}, {"member": "Zn in place of Al, with a charge of −1", "r²SCAN+rVV10": 0.025, "r²SCAN": 0.032, "PBEsol": 0.024, "LDA": 0.009, "HSE06": 0.046}, {"member": "Zr in place of Al, with a charge of +1", "r²SCAN+rVV10": -0.265, "r²SCAN": -0.268, "PBEsol": -0.269, "LDA": -0.273, "HSE06": -0.285}, {"member": "a vacancy of Al, with a charge of −3", "r²SCAN+rVV10": -1.017, "r²SCAN": -1.009, "PBEsol": -0.939, "LDA": -0.982, "HSE06": -0.999}], "agreement": {"margin": 0.02, "all methods": {"on_each_member's_sign": {"agree": 27, "disagree": 0, "too_close_to_tell": 4}, "on_each_pair's_order": {"agree": 434, "disagree": 1, "too_close_to_tell": 30}}, "r²SCAN against r²SCAN+rVV10": {"on_each_member's_sign": {"agree": 30, "disagree": 0, "too_close_to_tell": 1}, "on_each_pair's_order": {"agree": 450, "disagree": 0, "too_close_to_tell": 15}, "mean_difference": 0.00571, "mean_absolute_difference_as_percent_of_the_mean_size": 2.7, "mean_absolute_difference_in_changes_between_members_as_percent_of_their_mean_size": 1.9}, "PBEsol against r²SCAN+rVV10": {"on_each_member's_sign": {"agree": 28, "disagree": 0, "too_close_to_tell": 3}, "on_each_pair's_order": {"agree": 441, "disagree": 0, "too_close_to_tell": 24}, "mean_difference": -0.0179, "mean_absolute_difference_as_percent_of_the_mean_size": 12.2, "mean_absolute_difference_in_changes_between_members_as_percent_of_their_mean_size": 11.0}, "LDA against r²SCAN+rVV10": {"on_each_member's_sign": {"agree": 27, "disagree": 0, "too_close_to_tell": 4}, "on_each_pair's_order": {"agree": 440, "disagree": 0, "too_close_to_tell": 25}, "mean_difference": -0.0275, "mean_absolute_difference_as_percent_of_the_mean_size": 11.7, "mean_absolute_difference_in_changes_between_members_as_percent_of_their_mean_size": 8.6}, "HSE06 against r²SCAN+rVV10": {"on_each_member's_sign": {"agree": 30, "disagree": 0, "too_close_to_tell": 1}, "on_each_pair's_order": {"agree": 442, "disagree": 0, "too_close_to_tell": 23}, "mean_difference": 0.00503, "mean_absolute_difference_as_percent_of_the_mean_size": 4.9, "mean_absolute_difference_in_changes_between_members_as_percent_of_their_mean_size": 4.4}}}, {"quantity": "the highest climb to pass the defect, in the harder direction, less the clean wall's barrier, in eV", "methods_and_checks": ["Plane-wave PAW DFT at 0 K in the DFT code. The structures are r²SCAN+rVV10's, and the other methods are single points on those, scaled to their own lattices. These barriers are for a periodic cell, and none has been checked against a measurement. In AlN eight defects' effects on one changed by 100% of their mean size, on average, in a cell of twice the area. The wall was held flat, so that all the rows of atoms in one plane reverse together. A wall that moves row by row meets lower barriers."], "members": [{"member": "B in place of Al, neutral", "r²SCAN+rVV10": 0.158, "r²SCAN": 0.164, "PBEsol": 0.14, "LDA": 0.137, "HSE06": 0.161}, {"member": "Ba in place of Al, with a charge of −1", "note": "The lowest place is at an end of the range, so a deeper one may lie beyond it.", "r²SCAN+rVV10": 1.185, "r²SCAN": 1.206, "PBEsol": 0.995, "LDA": 1.019, "HSE06": 1.147}, {"member": "Be in place of Al, with a charge of −1", "r²SCAN+rVV10": 0.159, "r²SCAN": 0.16, "PBEsol": 0.143, "LDA": 0.147, "HSE06": 0.157}, {"member": "Ca in place of Al, with a charge of −1", "r²SCAN+rVV10": 0.406, "r²SCAN": 0.418, "PBEsol": 0.36, "LDA": 0.34, "HSE06": 0.422}, {"member": "Cd in place of Al, with a charge of −1", "r²SCAN+rVV10": 0.504, "r²SCAN": 0.522, "PBEsol": 0.44, "LDA": 0.44, "HSE06": 0.513}, {"member": "Ce in place of Al, with a charge of +1", "r²SCAN+rVV10": 0.104, "r²SCAN": 0.096, "PBEsol": 0.152, "LDA": 0.151, "HSE06": 0.097}, {"member": "Cr in place of Al, neutral", "note": "In LDA the filled and empty levels of one structure lie only 0.08 eV apart, so its charges may not be where they are named.", "r²SCAN+rVV10": 0.271, "r²SCAN": 0.267, "PBEsol": 0.267, "LDA": 0.279, "HSE06": 0.271}, {"member": "Er in place of Al, neutral", "r²SCAN+rVV10": 0.261, "r²SCAN": 0.269, "PBEsol": 0.22, "LDA": 0.22, "HSE06": 0.271}, {"member": "Fe in place of Al, neutral", "r²SCAN+rVV10": 0.076, "r²SCAN": 0.074, "PBEsol": 0.078, "LDA": 0.08, "HSE06": 0.065}, {"member": "Ga in place of Al, neutral", "r²SCAN+rVV10": 0.133, "r²SCAN": 0.134, "PBEsol": 0.117, "LDA": 0.121, "HSE06": 0.131}, {"member": "Gd in place of Al, neutral", "r²SCAN+rVV10": 0.344, "r²SCAN": 0.354, "PBEsol": 0.264, "LDA": 0.269, "HSE06": 0.329}, {"member": "Ge in place of Al, with a charge of +1", "r²SCAN+rVV10": 0.357, "r²SCAN": 0.36, "PBEsol": 0.324, "LDA": 0.334, "HSE06": 0.377}, {"member": "Hf in place of Al, with a charge of +1", "r²SCAN+rVV10": 0.082, "r²SCAN": 0.081, "PBEsol": 0.088, "LDA": 0.087, "HSE06": 0.084}, {"member": "In in place of Al, neutral", "r²SCAN+rVV10": 0.402, "r²SCAN": 0.409, "PBEsol": 0.354, "LDA": 0.364, "HSE06": 0.394}, {"member": "La in place of Al, neutral", "note": "The lowest place is at an end of the range, so a deeper one may lie beyond it.", "r²SCAN+rVV10": 0.557, "r²SCAN": 0.563, "PBEsol": 0.441, "LDA": 0.46, "HSE06": 0.519}, {"member": "Li in place of Al, with a charge of −2", "note": "Band 1 didn't fully converge, and the largest force at its top is 0.02 eV/Å.", "r²SCAN+rVV10": 0.351, "r²SCAN": 0.343, "PBEsol": 0.334, "LDA": 0.349, "HSE06": 0.345}, {"member": "Lu in place of Al, neutral", "r²SCAN+rVV10": 0.204, "r²SCAN": 0.213, "PBEsol": 0.167, "LDA": 0.164, "HSE06": 0.225}, {"member": "Mg in place of Al, with a charge of −1", "r²SCAN+rVV10": 0.144, "r²SCAN": 0.142, "PBEsol": 0.147, "LDA": 0.142, "HSE06": 0.145}, {"member": "Mn in place of Al, with a charge of −1", "r²SCAN+rVV10": 0.171, "r²SCAN": 0.18, "PBEsol": 0.151, "LDA": 0.142, "HSE06": 0.196}, {"member": "Nd in place of Al, neutral", "r²SCAN+rVV10": 0.466, "r²SCAN": 0.474, "PBEsol": 0.367, "LDA": 0.381, "HSE06": 0.44}, {"member": "Sc in place of Al, neutral", "r²SCAN+rVV10": 0.094, "r²SCAN": 0.095, "PBEsol": 0.103, "LDA": 0.109, "HSE06": 0.097}, {"member": "Si in place of Al, with a charge of +1", "r²SCAN+rVV10": 0.621, "r²SCAN": 0.623, "PBEsol": 0.577, "LDA": 0.586, "HSE06": 0.64}, {"member": "Sn in place of Al, with a charge of +1", "r²SCAN+rVV10": 0.125, "r²SCAN": 0.124, "PBEsol": 0.117, "LDA": 0.116, "HSE06": 0.116}, {"member": "Sr in place of Al, with a charge of −1", "note": "The lowest place is at an end of the range, so a deeper one may lie beyond it.", "r²SCAN+rVV10": 0.729, "r²SCAN": 0.754, "PBEsol": 0.612, "LDA": 0.606, "HSE06": 0.716}, {"member": "Ta in place of Al, with a charge of +2", "r²SCAN+rVV10": 0.215, "r²SCAN": 0.214, "PBEsol": 0.207, "LDA": 0.206, "HSE06": 0.217}, {"member": "Ti in place of Al, with a charge of +1", "r²SCAN+rVV10": 0.116, "r²SCAN": 0.116, "PBEsol": 0.115, "LDA": 0.116, "HSE06": 0.121}, {"member": "Y in place of Al, neutral", "r²SCAN+rVV10": 0.29, "r²SCAN": 0.294, "PBEsol": 0.243, "LDA": 0.249, "HSE06": 0.287}, {"member": "Yb in place of Al, neutral", "r²SCAN+rVV10": 0.236, "r²SCAN": 0.24, "PBEsol": 0.2, "LDA": 0.198, "HSE06": 0.249}, {"member": "Zn in place of Al, with a charge of −1", "r²SCAN+rVV10": 0.149, "r²SCAN": 0.147, "PBEsol": 0.146, "LDA": 0.136, "HSE06": 0.159}, {"member": "Zr in place of Al, with a charge of +1", "r²SCAN+rVV10": 0.079, "r²SCAN": 0.077, "PBEsol": 0.087, "LDA": 0.093, "HSE06": 0.085}, {"member": "a vacancy of Al, with a charge of −3", "r²SCAN+rVV10": 0.861, "r²SCAN": 0.842, "PBEsol": 0.829, "LDA": 0.864, "HSE06": 0.851}], "agreement": {"margin": 0.02, "all methods": {"on_each_member's_sign": {"agree": 31, "disagree": 0}, "on_each_pair's_order": {"agree": 401, "disagree": 5, "too_close_to_tell": 59}}, "r²SCAN against r²SCAN+rVV10": {"on_each_member's_sign": {"agree": 31, "disagree": 0}, "on_each_pair's_order": {"agree": 434, "disagree": 0, "too_close_to_tell": 31}, "mean_difference": 0.00339, "mean_absolute_difference_as_percent_of_the_mean_size": 2.1, "mean_absolute_difference_in_changes_between_members_as_percent_of_their_mean_size": 3.6}, "PBEsol against r²SCAN+rVV10": {"on_each_member's_sign": {"agree": 31, "disagree": 0}, "on_each_pair's_order": {"agree": 413, "disagree": 2, "too_close_to_tell": 50}, "mean_difference": -0.0344, "mean_absolute_difference_as_percent_of_the_mean_size": 12.4, "mean_absolute_difference_in_changes_between_members_as_percent_of_their_mean_size": 18.5}, "LDA against r²SCAN+rVV10": {"on_each_member's_sign": {"agree": 31, "disagree": 0}, "on_each_pair's_order": {"agree": 409, "disagree": 2, "too_close_to_tell": 54}, "mean_difference": -0.0305, "mean_absolute_difference_as_percent_of_the_mean_size": 11.5, "mean_absolute_difference_in_changes_between_members_as_percent_of_their_mean_size": 17.9}, "HSE06 against r²SCAN+rVV10": {"on_each_member's_sign": {"agree": 31, "disagree": 0}, "on_each_pair's_order": {"agree": 428, "disagree": 0, "too_close_to_tell": 37}, "mean_difference": -0.000742, "mean_absolute_difference_as_percent_of_the_mean_size": 3.6, "mean_absolute_difference_in_changes_between_members_as_percent_of_their_mean_size": 6.4}}}]}